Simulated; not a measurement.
{"material": "I-42d SiO₂(110) on C2/c LaNbO₄(110)", "family": "junctions of semiconductors and insulators", "design": {"substrate": "LaNbO4", "film": "SiO2 I-42d", "fit": 1}, "method": "One abrupt interface between two stoichiometric slabs in vacuum, at 0 K, with the film strained to the substrate. Indices are on the axes of each space group's standard setting. Each crystal was relaxed beforehand in r²SCAN+rVV10 in VASP. The learned potential PET-MAD ranked its faces and endings, and with D3 chose the arrangement, and but for magnetic metals and some other magnets set the film's thinning and inner displacements and each slab's far face, which DFT holds as they are. r²SCAN+rVV10 in our DFT code (PAW, 480 eV, dipole correction) relaxed up to 6 Å on each side of the interface, and the same atoms of each slab alone, for up to three pairs of endings. The values are those of the pair with the highest work of separation less the cost of its two cuts, which is the potential's less what the bare slabs gain in DFT. That pair's bare film is then compared, by its shape, with a table, made once beforehand, of the substrates that this library's calculations relaxed for the same cut of its face. Here the most like of them lies clearly above the lowest in a cell that tiles this one, of those with no more paired anions. So the film is also started from that lowest slab, strained to fit, and relaxed and run in the same way as the search's. It ends 1.03 J/m² lower, so the work of separation, the film's bare levels and the dipole are that film's. The field that carries the film's band edges to the interface in the joined cell is still fitted with the search's own film. Band edges are those of the unstrained bulk crystals in HSE06, plus any spin–orbit shift, lined up by the atoms' potentials in each slab's middle, and followed to the interface along any field there. The spin–orbit shifts of LaNbO₄ are from r²SCAN in VASP.", "check_against_measurements": {"summary": "The valence offsets were compared with published measurements on 103 pairs, whatever face was measured, and the conduction offsets on 40, many of them derived from measured gaps. They were 0.91 and 0.93 eV off (root mean square). Half of the valence offsets were within 0.38 eV, but 19 missed by over 1 eV, and the worst by 3.9 eV. Sorted afterwards, those with a face that is said to be made neutral by a partly filled plane, or with a warning of a field, did no better than predicting no change, and those with a gap of over 6 eV were about 1.2 eV off. The work and the dipole are unchecked. About a fifth of the library was added after this comparison: most of its magnets, ordered alloys and semimetals, every crystal of over 24 atoms, and those with Pr, Nd or a noble gas.", "properties": {"valence offset": {"bar": "missed, with a mean error in a change of 0.92 eV, against a bar of 0.35 and 1.76 for predicting no change", "least_change_taken_as_resolved": "0.95 eV"}, "conduction offset": {"bar": "missed, with a mean error in a change of 0.70 eV, against a bar of 0.35 and 1.42 for predicting no change", "least_change_taken_as_resolved": "0.95 eV"}}}, "known_limit": "Our DFT code often warns that a k-mesh, which is shifted off Γ, lacks the crystal's symmetry. For 107 bulk crystals with that warning, the HSE06 gaps were within 0.1 eV of VASP's. Its effect on the slabs is untested.", "warnings": ["Nothing tests how far the two crystals would react in time, or whether this interface could be grown. Other faces, endings or oxygen contents can give very different values."], "caution": "Some of these results are doubtful; see the notes after them.", "substrate": {"formula": "LaNbO4", "space_group": "C2/c", "lattice_lengths_A": [7.321, 11.467, 5.193], "face": "(110)", "cells_in_the_ending": 1, "outer_planes_before_relaxing": "LaO, O at 0.5 Å, O at 0.8 Å, NbO at 1.4 Å", "on_the_relaxed_bare_face": "each element's outermost atom lies at a depth of 0.0 Å for O, 0.3 Å for La and 1.3 Å for Nb", "hse06_gap_eV": 5.26, "r2scan_rvv10_gap_without_spin_orbit_coupling_eV": 4.21, "spin_orbit_coupling_included": true, "bare_ionisation_energy_eV": 5.93, "bare_electron_affinity_eV": 0.67}, "film": {"formula": "SiO2", "space_group": "I-42d", "lattice_lengths_A": [4.886, 4.886, 7.298], "face": "(110)", "cells_in_the_ending": 1, "outer_planes_before_relaxing": "O, Si at 0.5 Å, O at 1.0 Å, O at 1.7 Å", "on_the_relaxed_bare_face": "each element's outermost atom lies at a depth of 0.0 Å for O and 1.2 Å for Si", "note": "The lattice lengths are the unstrained crystal's, and the bare levels the strained film's.", "hse06_gap_eV": 7.83, "r2scan_rvv10_gap_without_spin_orbit_coupling_eV": 6.53, "spin_orbit_coupling_included": false, "bare_ionisation_energy_eV": 9.65, "bare_electron_affinity_eV": 1.82}, "fit": "4 cells of SiO₂(110) on 3 of LaNbO₄(110), with [1-10] along [1-12], in 99.2 Å² and 276 atoms; the film is strained by +2.0% and −3.6% in the plane and +0.4% along its normal", "values": {"valence_offset_eV": -0.87, "conduction_offset_eV": 1.69, "work_of_separation_J_per_m2": 0.68, "shortest_distance_across_A": 1.64, "interface_dipole_eV": 2.85, "alignment": "straddling (type I), with the lower conduction edge in LaNbO₄ and the higher valence edge in LaNbO₄"}, "standard_errors": {}, "definitions": {"valence_offset_eV": "The film's valence edge less the substrate's.", "conduction_offset_eV": "The film's conduction edge less the substrate's.", "work_of_separation_J_per_m2": "The energy to part the interface into two relaxed slabs, with the film still strained.", "shortest_distance_across_A": "The shortest distance between an atom of the substrate and one of the film.", "interface_dipole_eV": "How far joining raises the film's levels against the substrate's, from where a common vacuum level puts them."}, "search": ["the learned potential PET-MAD, with D3's dispersion, relaxed 32 placings, and has a work of separation of 1.70 J/m² for this one, against its own bare slabs", "LaNbO₄ ends, before relaxing and in one cell of its face, in LaO, O at 0.5 Å, O at 0.8 Å, NbO at 1.4 Å", "SiO₂ ends, before relaxing and in one cell of its face, in O, Si at 0.5 Å, O at 1.0 Å, O at 1.7 Å"], "other_endings": [], "bonding": "shortest distance across 1.64 Å (Si–O, the film's atom first); contacts within 1.17 times their covalent radii and 0.7 Å of both atoms' shortest: Si–O 4.0 per nm² at 1.64–1.67 Å, O–La 7.1 per nm² at 2.22–2.95 Å", "structure": {"cell_A": [[2.8, 6.368, 0.0], [-12.777, 6.368, 0.0], [0.0, 0.0, 51.84]], "symbols": "La O O O Nb O O Nb O O O La La O O O Nb O O Nb O O O La La O O O Nb O O Nb O O O La La O O O Nb O O Nb O O O La La O O O Nb O O Nb O O O La La O O O Nb O O Nb O O O La La O O O Nb O O Nb O O O La La O O O Nb O O Nb O O O La La O O O Nb O O Nb O O O La La O O O Nb O O Nb O O O La La O O O Nb O O Nb O O O La La O O O Nb O O Nb O O O La O Si O O Si O O Si O O Si O O Si O O Si O O Si O O Si O O Si O O Si O O Si O O Si O O Si O O Si O O Si O O Si O O Si O O Si O O Si O O Si O O Si O O Si O O Si O O Si O O Si O O Si O O Si O O Si O O Si O O Si O O Si O O Si O O Si O O Si O O Si O O Si O O Si O O Si O O Si O O Si O O Si O O Si O O Si O O Si O", "substrate_atoms": 144, "positions_from_the_learned_potential_A": [[-7.44, 10.89, 7.13], [-3.48, 6.42, 6.8], [-6.6, 8.71, 7.44], [-3.94, 9.36, 7.73], [-7.71, 7.32, 8.07], [-11.56, 6.0, 8.38], [-9.06, 4.52, 9.04], [-5.04, 9.45, 9.25], [-3.58, 7.5, 9.65], [-6.11, 8.2, 10.2], [-6.66, 3.81, 10.48], [-10.47, 5.91, 10.6], [-7.86, 8.57, 11.88], [-6.44, 10.64, 11.96], [-12.12, 6.26, 12.39], [-4.34, 6.93, 12.71], [-8.07, 4.96, 13.21], [-6.89, 3.55, 13.45], [-6.65, 8.51, 14.0], [-5.47, 7.1, 14.24], [-9.2, 5.13, 14.74], [-9.0, 12.16, 15.07], [-4.29, 7.79, 15.5], [-8.07, 9.85, 15.57], [-8.27, 6.16, 16.87], [-6.85, 8.23, 16.94], [-7.34, 3.85, 17.37], [-7.14, 10.89, 17.7], [-5.67, 8.92, 18.2], [-4.5, 7.5, 18.44], [-9.45, 12.47, 18.99], [-8.27, 11.05, 19.23], [-6.81, 9.08, 19.73], [-4.21, 9.75, 20.06], [-9.89, 5.38, 20.49], [-3.22, 7.42, 20.63], [-5.91, 10.13, 21.81], [-9.65, 12.18, 21.91], [-4.98, 7.83, 22.19], [-7.62, 8.58, 22.61], [-6.07, 6.56, 23.07], [-10.03, 5.05, 23.45], [-4.94, 10.05, 23.98], [-3.51, 9.08, 24.57], [-7.02, 6.94, 24.61], [-4.17, 7.52, 25.14], [-7.83, 9.57, 25.63], [-8.57, 5.36, 25.51], [0.15, 4.52, 7.13], [-8.67, 6.42, 6.8], [0.99, 2.34, 7.44], [-9.13, 9.36, 7.73], [-0.12, 0.95, 8.07], [-1.18, 6.0, 8.38], [1.33, 4.52, 9.04], [-10.23, 9.45, 9.25], [-8.77, 7.5, 9.65], [-11.3, 8.2, 10.2], [-9.05, 10.18, 10.48], [-0.08, 5.91, 10.6], [-0.28, 2.21, 11.88], [1.14, 4.27, 11.96], [-1.74, 6.26, 12.39], [-9.53, 6.93, 12.71], [-10.46, 11.33, 13.21], [-9.28, 9.92, 13.45], [0.94, 2.14, 14.0], [-10.66, 7.1, 14.24], [1.18, 5.13, 14.74], [-1.41, 5.79, 15.07], [-9.49, 7.79, 15.5], [-0.48, 3.48, 15.57], [2.11, 6.16, 16.87], [0.73, 1.86, 16.94], [-9.73, 10.22, 17.37], [0.45, 4.52, 17.7], [-10.87, 8.92, 18.2], [-9.69, 7.5, 18.44], [-1.86, 6.1, 18.99], [-0.69, 4.69, 19.23], [0.78, 2.71, 19.73], [-9.41, 9.75, 20.06], [0.49, 5.38, 20.49], [-8.5, 7.46, 20.55], [-11.07, 10.14, 21.87], [-2.39, 5.91, 22.45], [-10.18, 7.85, 22.29], [-0.07, 2.17, 22.6], [-11.2, 6.45, 23.14], [0.1, 4.88, 23.33], [-9.97, 10.06, 24.01], [-8.71, 8.71, 24.17], [-12.25, 6.68, 24.63], [-9.69, 7.32, 24.85], [-0.04, 2.67, 25.82], [2.11, 5.12, 25.99], [-5.04, 4.52, 7.13], [1.71, 6.42, 6.8], [-4.2, 2.34, 7.44], [-1.54, 2.99, 7.73], [-2.51, 7.32, 8.07], [-6.37, 6.0, 8.38], [-3.86, 4.52, 9.04], [-2.65, 3.08, 9.25], [-1.18, 1.13, 9.65], [-0.92, 8.2, 10.2], [-1.47, 3.81, 10.48], [-5.28, 5.91, 10.6], [-2.67, 8.57, 11.88], [-4.05, 4.27, 11.96], [-6.93, 6.26, 12.39], [0.86, 6.93, 12.71], [-2.87, 4.96, 13.21], [-1.7, 3.55, 13.45], [-4.25, 2.14, 14.0], [-0.28, 7.1, 14.24], [-4.01, 5.13, 14.74], [-6.6, 5.79, 15.07], [-1.9, 1.42, 15.5], [-5.67, 3.48, 15.57], [-3.08, 6.16, 16.87], [-1.66, 8.23, 16.94], [-2.15, 3.85, 17.37], [-4.74, 4.52, 17.7], [-3.28, 2.55, 18.2], [-2.11, 1.14, 18.44], [-7.06, 6.1, 18.99], [-5.88, 4.69, 19.23], [-4.42, 2.71, 19.73], [-1.82, 3.38, 20.06], [-4.7, 5.38, 20.49], [-0.91, 1.05, 20.56], [-3.49, 3.73, 21.93], [-7.32, 5.83, 21.92], [-0.14, 7.64, 22.0], [-2.26, 8.65, 23.27], [-0.78, 6.45, 23.33], [-4.98, 5.1, 23.48], [-2.35, 3.47, 24.12], [-0.96, 2.23, 24.25], [-1.44, 6.4, 25.35], [0.83, 7.11, 24.44], [-5.93, 4.09, 25.94], [-3.5, 5.23, 25.43], [-10.67, 9.34, 45.04], [-10.66, 10.59, 44.19], [-9.53, 11.71, 44.01], [0.98, 4.62, 43.12], [-0.43, 3.96, 42.69], [-8.43, 10.44, 42.07], [-12.09, 6.47, 41.57], [0.46, 1.57, 40.95], [-10.93, 8.63, 40.5], [-8.64, 9.41, 39.62], [-10.0, 8.68, 39.18], [1.22, 5.58, 38.65], [-10.66, 9.56, 38.0], [1.88, 4.7, 37.47], [-9.54, 11.79, 37.02], [0.94, 4.63, 36.16], [-0.42, 3.9, 35.71], [-8.36, 10.36, 35.18], [-12.06, 6.38, 34.53], [0.48, 1.52, 34.01], [-10.94, 8.61, 33.55], [-8.64, 9.41, 32.69], [-10.0, 8.68, 32.24], [1.29, 5.59, 31.74], [-10.6, 9.62, 31.03], [1.88, 4.76, 30.5], [-9.58, 11.9, 29.89], [0.82, 4.83, 29.28], [-0.61, 4.21, 28.86], [-8.55, 10.93, 27.67], [-11.97, 6.97, 27.54], [0.71, 2.23, 27.24], [-10.74, 9.44, 27.17], [-4.28, 6.16, 45.04], [-4.27, 7.41, 44.19], [-3.14, 8.53, 44.01], [-5.41, 7.81, 43.12], [-6.82, 7.14, 42.69], [-2.04, 7.25, 42.07], [-5.71, 3.29, 41.57], [-5.93, 4.75, 40.95], [-4.55, 5.44, 40.5], [-2.25, 6.22, 39.62], [-3.62, 5.5, 39.18], [-5.17, 8.76, 38.65], [-4.27, 6.38, 38.0], [-4.51, 7.88, 37.47], [-3.15, 8.61, 37.02], [-5.44, 7.82, 36.16], [-6.81, 7.09, 35.71], [-1.98, 7.17, 35.18], [-5.67, 3.19, 34.53], [-5.91, 4.7, 34.01], [-4.55, 5.42, 33.55], [-2.25, 6.22, 32.69], [-3.62, 5.5, 32.24], [-5.04, 8.83, 31.57], [-4.46, 6.28, 31.12], [-4.48, 7.76, 30.49], [-2.93, 7.95, 30.06], [-5.42, 7.73, 29.17], [-6.88, 7.21, 28.75], [-1.82, 7.71, 27.56], [-6.05, 3.46, 28.43], [-5.75, 4.72, 27.49], [-4.28, 5.29, 27.5], [-2.49, 1.38, 45.04], [-2.48, 2.63, 44.19], [-1.35, 3.75, 44.01], [-3.62, 3.03, 43.12], [-2.22, 8.73, 42.69], [-0.25, 2.48, 42.07], [-1.11, 4.88, 41.57], [-1.34, 6.34, 40.95], [0.05, 7.03, 40.5], [-0.46, 1.45, 39.62], [0.98, 7.09, 39.18], [-3.38, 3.99, 38.65], [-2.48, 1.6, 38.0], [-2.72, 3.11, 37.47], [-1.35, 3.83, 37.02], [-3.65, 3.04, 36.16], [-2.21, 8.68, 35.71], [-0.18, 2.4, 35.18], [-1.08, 4.78, 34.53], [-1.32, 6.29, 34.01], [0.05, 7.02, 33.55], [-0.46, 1.45, 32.69], [0.98, 7.09, 32.24], [-3.44, 3.95, 31.8], [-2.42, 1.63, 31.06], [-2.73, 3.15, 30.61], [-1.49, 4.09, 30.2], [-3.62, 3.0, 29.28], [-2.19, 8.67, 28.83], [-0.38, 2.71, 28.35], [-1.3, 5.12, 27.68], [-0.87, 6.54, 26.93], [0.7, 6.63, 26.99], [-8.88, 4.56, 45.04], [-8.87, 5.82, 44.19], [-7.73, 6.94, 44.01], [-10.01, 6.22, 43.12], [-8.61, 11.92, 42.69], [-6.63, 5.66, 42.07], [-7.5, 8.06, 41.57], [-7.73, 9.53, 40.95], [-6.34, 10.22, 40.5], [-6.84, 4.63, 39.62], [-5.41, 10.27, 39.18], [-9.76, 7.17, 38.65], [-8.87, 4.78, 38.0], [-9.11, 6.29, 37.47], [-7.74, 7.02, 37.02], [-10.04, 6.22, 36.16], [-8.6, 11.86, 35.71], [-6.57, 5.58, 35.18], [-7.47, 7.97, 34.53], [-7.71, 9.48, 34.01], [-6.34, 10.2, 33.55], [-6.84, 4.63, 32.69], [-5.41, 10.27, 32.24], [-9.75, 7.2, 31.67], [-8.97, 4.76, 31.1], [-9.09, 6.26, 30.54], [-7.63, 6.79, 30.11], [-9.99, 6.31, 29.19], [-11.43, 5.87, 28.64], [-6.83, 5.94, 27.7], [-7.74, 8.35, 28.0], [-7.49, 9.74, 27.23], [-6.03, 10.33, 27.28]], "relaxed_positions_A": [[-7.44, 10.89, 7.13], [-3.48, 6.42, 6.8], [-6.6, 8.71, 7.44], [-3.94, 9.36, 7.73], [-7.71, 7.32, 8.07], [-11.56, 6.0, 8.38], [-9.06, 4.52, 9.04], [-5.04, 9.45, 9.25], [-3.58, 7.5, 9.65], [-6.11, 8.2, 10.2], [-6.66, 3.81, 10.48], [-10.47, 5.91, 10.6], [-7.86, 8.57, 11.88], [-6.44, 10.64, 11.96], [-12.12, 6.26, 12.39], [-4.34, 6.93, 12.71], [-8.07, 4.96, 13.21], [-6.89, 3.55, 13.45], [-6.65, 8.51, 14.0], [-5.47, 7.1, 14.24], [-9.2, 5.13, 14.74], [-9.0, 12.16, 15.07], [-4.29, 7.79, 15.5], [-8.07, 9.85, 15.57], [-8.27, 6.16, 16.87], [-6.85, 8.23, 16.94], [-7.34, 3.85, 17.37], [-7.14, 10.89, 17.7], [-5.67, 8.92, 18.2], [-4.5, 7.5, 18.44], [-9.45, 12.47, 18.99], [-8.27, 11.05, 19.23], [-6.81, 9.08, 19.73], [-4.21, 9.75, 20.06], [-9.89, 5.38, 20.49], [-3.23, 7.42, 20.6], [-5.9, 10.12, 21.8], [-9.62, 12.19, 21.91], [-4.94, 7.83, 22.23], [-7.58, 8.55, 22.62], [-6.07, 6.58, 23.08], [-10.06, 5.04, 23.47], [-4.9, 10.07, 23.96], [-3.5, 9.07, 24.58], [-7.05, 6.93, 24.62], [-4.22, 7.52, 25.12], [-7.81, 9.52, 25.64], [-8.59, 5.32, 25.5], [0.15, 4.52, 7.13], [-8.67, 6.42, 6.8], [0.99, 2.34, 7.44], [-9.13, 9.36, 7.73], [-0.12, 0.95, 8.07], [-1.18, 6.0, 8.38], [1.33, 4.52, 9.04], [-10.23, 9.45, 9.25], [-8.77, 7.5, 9.65], [-11.3, 8.2, 10.2], [-9.05, 10.18, 10.48], [-0.08, 5.91, 10.6], [-0.28, 2.21, 11.88], [1.14, 4.27, 11.96], [-1.74, 6.26, 12.39], [-9.53, 6.93, 12.71], [-10.46, 11.33, 13.21], [-9.28, 9.92, 13.45], [0.94, 2.14, 14.0], [-10.66, 7.1, 14.24], [1.18, 5.13, 14.74], [-1.41, 5.79, 15.07], [-9.49, 7.79, 15.5], [-0.48, 3.48, 15.57], [2.11, 6.16, 16.87], [0.73, 1.86, 16.94], [-9.73, 10.22, 17.37], [0.45, 4.52, 17.7], [-10.87, 8.92, 18.2], [-9.69, 7.5, 18.44], [-1.86, 6.1, 18.99], [-0.69, 4.69, 19.23], [0.78, 2.71, 19.73], [-9.41, 9.75, 20.06], [0.49, 5.38, 20.49], [-8.49, 7.46, 20.54], [-11.06, 10.15, 21.87], [-2.33, 5.91, 22.43], [-10.13, 7.85, 22.35], [-0.04, 2.19, 22.62], [-11.2, 6.46, 23.17], [0.19, 4.94, 23.41], [-9.93, 10.06, 24.01], [-8.71, 8.66, 24.17], [-12.29, 6.7, 24.63], [-9.71, 7.31, 24.9], [0.01, 2.73, 25.82], [2.04, 5.1, 25.94], [-5.04, 4.52, 7.13], [1.71, 6.42, 6.8], [-4.2, 2.34, 7.44], [-1.54, 2.99, 7.73], [-2.51, 7.32, 8.07], [-6.37, 6.0, 8.38], [-3.86, 4.52, 9.04], [-2.65, 3.08, 9.25], [-1.18, 1.13, 9.65], [-0.92, 8.2, 10.2], [-1.47, 3.81, 10.48], [-5.28, 5.91, 10.6], [-2.67, 8.57, 11.88], [-4.05, 4.27, 11.96], [-6.93, 6.26, 12.39], [0.86, 6.93, 12.71], [-2.87, 4.96, 13.21], [-1.7, 3.55, 13.45], [-4.25, 2.14, 14.0], [-0.28, 7.1, 14.24], [-4.01, 5.13, 14.74], [-6.6, 5.79, 15.07], [-1.9, 1.42, 15.5], [-5.67, 3.48, 15.57], [-3.08, 6.16, 16.87], [-1.66, 8.23, 16.94], [-2.15, 3.85, 17.37], [-4.74, 4.52, 17.7], [-3.28, 2.55, 18.2], [-2.11, 1.14, 18.44], [-7.06, 6.1, 18.99], [-5.88, 4.69, 19.23], [-4.42, 2.71, 19.73], [-1.82, 3.38, 20.06], [-4.7, 5.38, 20.49], [-0.9, 1.06, 20.56], [-3.47, 3.75, 21.93], [-7.29, 5.83, 21.91], [-0.09, 7.66, 22.04], [-2.19, 8.65, 23.34], [-0.76, 6.49, 23.35], [-4.98, 5.11, 23.5], [-2.29, 3.56, 24.13], [-0.95, 2.28, 24.27], [-1.46, 6.4, 25.38], [0.77, 7.23, 24.52], [-5.96, 4.07, 25.97], [-3.52, 5.25, 25.44], [-10.67, 9.32, 45.03], [-10.67, 10.57, 44.19], [-9.53, 11.69, 44.01], [0.97, 4.61, 43.12], [-0.43, 3.94, 42.69], [-8.43, 10.42, 42.07], [-12.1, 6.45, 41.57], [0.45, 1.55, 40.94], [-10.94, 8.61, 40.49], [-8.64, 9.39, 39.62], [-10.01, 8.66, 39.17], [1.21, 5.56, 38.65], [-10.67, 9.54, 37.99], [1.87, 4.68, 37.47], [-9.54, 11.77, 37.02], [0.94, 4.61, 36.15], [-0.43, 3.89, 35.7], [-8.37, 10.34, 35.18], [-12.07, 6.36, 34.52], [0.47, 1.5, 34.0], [-10.94, 8.59, 33.55], [-8.64, 9.39, 32.69], [-10.01, 8.66, 32.24], [1.3, 5.58, 31.74], [-10.61, 9.6, 31.03], [1.88, 4.74, 30.49], [-9.59, 11.87, 29.87], [0.79, 4.82, 29.31], [-0.64, 4.22, 28.88], [-8.55, 10.95, 27.63], [-11.97, 7.0, 27.56], [0.71, 2.26, 27.26], [-10.73, 9.47, 27.24], [-4.29, 6.14, 45.03], [-4.28, 7.39, 44.19], [-3.14, 8.51, 44.01], [-5.42, 7.79, 43.12], [-6.82, 7.12, 42.69], [-2.04, 7.24, 42.07], [-5.71, 3.27, 41.57], [-5.94, 4.73, 40.94], [-4.55, 5.42, 40.49], [-2.25, 6.21, 39.62], [-3.62, 5.48, 39.17], [-5.17, 8.75, 38.65], [-4.28, 6.36, 37.99], [-4.52, 7.87, 37.47], [-3.15, 8.59, 37.02], [-5.45, 7.8, 36.15], [-6.81, 7.07, 35.7], [-1.98, 7.16, 35.18], [-5.68, 3.17, 34.52], [-5.92, 4.68, 34.0], [-4.55, 5.41, 33.55], [-2.25, 6.21, 32.69], [-3.62, 5.48, 32.24], [-5.04, 8.81, 31.59], [-4.47, 6.25, 31.12], [-4.49, 7.74, 30.5], [-2.94, 7.94, 30.07], [-5.43, 7.72, 29.18], [-6.9, 7.21, 28.76], [-1.84, 7.73, 27.58], [-6.07, 3.48, 28.48], [-5.78, 4.72, 27.5], [-4.31, 5.27, 27.52], [-2.49, 1.36, 45.03], [-2.49, 2.61, 44.19], [-1.35, 3.74, 44.01], [-3.62, 3.01, 43.12], [-2.23, 8.71, 42.69], [-0.25, 2.46, 42.07], [-1.12, 4.86, 41.57], [-1.34, 6.33, 40.94], [0.04, 7.02, 40.49], [-0.46, 1.43, 39.62], [0.97, 7.07, 39.17], [-3.38, 3.97, 38.65], [-2.49, 1.58, 37.99], [-2.72, 3.09, 37.47], [-1.36, 3.81, 37.02], [-3.65, 3.02, 36.15], [-2.22, 8.66, 35.7], [-0.19, 2.38, 35.18], [-1.09, 4.77, 34.52], [-1.32, 6.27, 34.0], [0.04, 7.0, 33.55], [-0.46, 1.43, 32.69], [0.97, 7.07, 32.24], [-3.45, 3.92, 31.82], [-2.44, 1.61, 31.06], [-2.75, 3.13, 30.62], [-1.5, 4.08, 30.23], [-3.64, 3.0, 29.3], [-2.21, 8.68, 28.84], [-0.41, 2.72, 28.35], [-1.35, 5.14, 27.72], [-0.89, 6.54, 26.95], [0.68, 6.6, 27.03], [-8.88, 4.55, 45.03], [-8.87, 5.8, 44.19], [-7.74, 6.92, 44.01], [-10.01, 6.2, 43.12], [-8.62, 11.9, 42.69], [-6.64, 5.64, 42.07], [-7.5, 8.05, 41.57], [-7.73, 9.51, 40.94], [-6.34, 10.2, 40.49], [-6.85, 4.61, 39.62], [-5.41, 10.25, 39.17], [-9.77, 7.16, 38.65], [-8.87, 4.77, 37.99], [-9.11, 6.27, 37.47], [-7.75, 7.0, 37.02], [-10.04, 6.21, 36.15], [-8.61, 11.85, 35.7], [-6.57, 5.56, 35.18], [-7.47, 7.95, 34.52], [-7.71, 9.46, 34.0], [-6.35, 10.18, 33.55], [-6.85, 4.61, 32.69], [-5.41, 10.25, 32.24], [-9.76, 7.18, 31.68], [-8.98, 4.74, 31.1], [-9.11, 6.24, 30.54], [-7.64, 6.79, 30.13], [-10.01, 6.29, 29.19], [-11.45, 5.87, 28.62], [-6.86, 5.95, 27.71], [-7.76, 8.37, 28.04], [-7.5, 9.74, 27.23], [-6.04, 10.33, 27.31]], "largest_force_eV_per_A": 0.099}, "notes_on_the_results": {"warnings": ["The joined cell has rearranged, moving an atom of O in LaNbO₄ by 1.5 Å, and another search could end elsewhere.", "Alone, the slab of SiO₂ has rearranged, moving an atom of O by 2.6 Å. Its bare levels are that slab's, and the work is measured against it.", "The joined cell is the search's own, and wasn't started again from the lower bare film, so it may not be the lowest. A lower one would have a higher work, and could have another line-up and dipole.", "The comparison with measurements had each search's own bare slabs and joined cell, so it doesn't test a work that is found this way."]}, "run_times": ["structure search with the learned potential PET-MAD and D3 (276 atoms): 1,111 s on 16 vCPUs (AMD EPYC).", "r²SCAN+rVV10 potentials and edges of a bulk crystal in our DFT code, 2 runs (6 to 12 atoms): 6 to 7 s each on 16 vCPUs (AMD EPYC).", "HSE06 band edges of a bulk crystal in our DFT code, 2 runs (6 to 12 atoms): 8 to 18 s each on 16 vCPUs (AMD EPYC, Intel Xeon).", "r²SCAN+rVV10 relaxation of a slab in our DFT code, 3 runs (132 to 276 atoms): 135 to 1,512 s each on 16 vCPUs (AMD EPYC).", "r²SCAN+rVV10 single point of a slab in our DFT code, 3 runs (132 to 276 atoms): 79 to 468 s each on 16 vCPUs (AMD EPYC).", "r²SCAN+rVV10 relaxation of the film that starts from the table's slab in our DFT code (132 atoms): 127 s on 16 vCPUs (Intel Xeon).", "r²SCAN+rVV10 single point of the film that starts from the table's slab in our DFT code (132 atoms): 94 s on 16 vCPUs (Intel Xeon).", "HSE06 band edges of LaNbO₄, at listed points and over the zone, in our DFT code (12 atoms): 19 s on 16 vCPUs (AMD EPYC).", "HSE06 band edges of SiO₂, at listed points and over the zone, in our DFT code (6 atoms): 9 s on 16 vCPUs (AMD EPYC)."]}